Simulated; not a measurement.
{"material": "F-43m ZnS(110) on Pm-3m K₃AuO(110)", "family": "junctions of semiconductors and insulators", "design": {"substrate": "K3AuO", "film": "ZnS", "fit": 1}, "method": "One abrupt interface between two stoichiometric slabs in vacuum, at 0 K, with the film strained to the substrate. Indices are on the axes of each space group's standard setting. Each crystal was relaxed beforehand in r²SCAN+rVV10 in VASP. The learned potential PET-MAD ranked its faces and endings, and with D3 chose the arrangement, and but for magnetic metals and some other magnets set the film's thinning and inner displacements and each slab's far face, which DFT holds as they are. r²SCAN+rVV10 in our DFT code (PAW, 480 eV, dipole correction) relaxed up to 6 Å on each side of the interface, and the same atoms of each slab alone, for up to three pairs of endings. The values are those of the pair with the highest work of separation less the cost of its two cuts, which is the potential's less what the bare slabs gain in DFT. Band edges are those of the unstrained bulk crystals in HSE06, plus any spin–orbit shift from r²SCAN in VASP, lined up by the atoms' potentials in each slab's middle, and followed to the interface along any field there.", "check_against_measurements": {"summary": "The valence offsets were compared with published measurements on 103 pairs, whatever face was measured, and the conduction offsets on 40, many of them derived from measured gaps. They were 0.91 and 0.93 eV off (root mean square). Half of the valence offsets were within 0.38 eV, but 19 missed by over 1 eV, and the worst by 3.9 eV. Sorted afterwards, those with a face that is said to be made neutral by a partly filled plane, or with a warning of a field, did no better than predicting no change, and those with a gap of over 6 eV were about 1.2 eV off. The work and the dipole are unchecked. About a fifth of the library was added after this comparison: most of its magnets, ordered alloys and semimetals, every crystal of over 24 atoms, and those with Pr, Nd or a noble gas.", "properties": {"valence offset": {"bar": "missed, with a mean error in a change of 0.92 eV, against a bar of 0.35 and 1.76 for predicting no change", "least_change_taken_as_resolved": "0.95 eV"}, "conduction offset": {"bar": "missed, with a mean error in a change of 0.70 eV, against a bar of 0.35 and 1.42 for predicting no change", "least_change_taken_as_resolved": "0.95 eV"}}}, "known_limit": "Our DFT code often warns that a k-mesh, which is shifted off Γ, lacks the crystal's symmetry. For 107 bulk crystals with that warning, the HSE06 gaps were within 0.1 eV of VASP's. Its effect on the slabs is untested.", "warnings": ["Nothing tests how far the two crystals would react in time, or whether this interface could be grown. Other faces, endings or oxygen contents can give very different values."], "caution": "Some of these results are doubtful; see the notes after them.", "substrate": {"formula": "K3AuO", "space_group": "Pm-3m", "lattice_lengths_A": [5.185, 5.185, 5.185], "face": "(110)", "cells_in_the_ending": 1, "outer_planes_before_relaxing": "K, KAuO at 1.8 Å (the cut goes through a plane of K₂, and leaves it partly filled, with K)", "on_the_relaxed_bare_face": "each element's outermost atom lies at a depth of 0.0 Å for K, 1.3 Å for O and 1.6 Å for Au", "hse06_gap_eV": 1.41, "r2scan_rvv10_gap_without_spin_orbit_coupling_eV": 0.65, "spin_orbit_coupling_included": true, "bare_ionisation_energy_eV": 2.37, "bare_electron_affinity_eV": 0.96}, "film": {"formula": "ZnS", "space_group": "F-43m", "lattice_lengths_A": [5.37, 5.37, 5.37], "face": "(110)", "cells_in_the_ending": 1, "outer_planes_before_relaxing": "ZnS, ZnS at 1.9 Å", "on_the_relaxed_bare_face": "each element's outermost atom lies at a depth of 0.0 Å for S and 0.6 Å for Zn", "note": "The lattice lengths are the unstrained crystal's, and the bare levels the strained film's.", "hse06_gap_eV": 3.4, "r2scan_rvv10_gap_without_spin_orbit_coupling_eV": 2.7, "spin_orbit_coupling_included": true, "bare_ionisation_energy_eV": 6.78, "bare_electron_affinity_eV": 3.37}, "fit": "2 cells of ZnS(110) on 1 of K₃AuO(110), with [001] along [001], in 38.0 Å² and 70 atoms; the film is strained by −3.4% and −3.4% in the plane and +2.9% along its normal", "values": {"valence_offset_eV": -0.54, "conduction_offset_eV": 1.46, "work_of_separation_J_per_m2": 1.0, "shortest_distance_across_A": 1.87, "interface_dipole_eV": 3.87, "alignment": "straddling (type I), with the lower conduction edge in K₃AuO and the higher valence edge in K₃AuO"}, "standard_errors": {}, "definitions": {"valence_offset_eV": "The film's valence edge less the substrate's.", "conduction_offset_eV": "The film's conduction edge less the substrate's.", "work_of_separation_J_per_m2": "The energy to part the interface into two relaxed slabs, with the film still strained.", "shortest_distance_across_A": "The shortest distance between an atom of the substrate and one of the film.", "interface_dipole_eV": "How far joining raises the film's levels against the substrate's, from where a common vacuum level puts them."}, "search": ["the learned potential PET-MAD, with D3's dispersion, relaxed 32 placings, and has a work of separation of 0.47 J/m² for this one", "K₃AuO ends, before relaxing and in one cell of its face, in K, KAuO at 1.8 Å (the cut goes through a plane of K₂, and leaves it partly filled, with K)", "ZnS ends, before relaxing and in one cell of its face, in ZnS, ZnS at 1.9 Å"], "other_endings": [], "bonding": "shortest distance across 1.87 Å (Zn–O, the film's atom first); contacts within 1.17 times their covalent radii and 0.7 Å of both atoms' shortest: Zn–O 2.6 per nm² at 1.87 Å, Zn–K 2.6 per nm² at 2.97 Å, S–K 13.1 per nm² at 3.06–3.51 Å", "structure": {"cell_A": [[5.185, 0.0, 0.0], [0.0, 7.333, 0.0], [0.0, 0.0, 56.0]], "symbols": "K K Au O K K K Au O K K K Au O K K K Au O K K K Au O K K K Au O K Zn S Zn S Zn S Zn S Zn S Zn S Zn S Zn S Zn S Zn S Zn S Zn S Zn S Zn S Zn S Zn S Zn S Zn S Zn S Zn S", "substrate_atoms": 30, "positions_from_the_learned_potential_A": [[2.59, 2.06, 7.49], [0.0, 6.96, 8.86], [5.18, 3.42, 9.13], [2.59, 0.08, 8.89], [2.59, 5.34, 10.55], [2.59, 1.65, 10.94], [0.0, 3.67, 12.56], [0.0, 0.0, 12.56], [2.59, 3.67, 12.56], [2.59, 1.83, 14.4], [2.59, 5.5, 14.4], [0.0, 0.0, 16.23], [0.0, 3.67, 16.23], [2.59, 0.0, 16.23], [2.59, 5.5, 18.06], [2.59, 1.83, 18.06], [0.0, 3.67, 19.9], [0.0, 0.0, 19.9], [2.59, 3.67, 19.9], [2.59, 1.83, 21.73], [2.59, 5.5, 21.73], [0.0, 0.01, 23.58], [5.18, 3.61, 23.46], [2.59, 0.01, 23.54], [2.59, 5.29, 25.2], [2.58, 1.65, 25.64], [0.02, 3.29, 27.56], [5.12, 7.07, 26.9], [2.62, 3.74, 27.25], [2.49, 5.78, 28.57], [1.51, 5.29, 47.91], [2.61, 7.12, 48.51], [3.71, 3.45, 46.49], [5.08, 5.29, 46.34], [1.15, 5.28, 44.4], [2.52, 3.45, 44.46], [3.73, 7.11, 42.49], [5.09, 5.28, 42.49], [1.13, 5.28, 40.53], [2.5, 7.11, 40.53], [3.73, 3.44, 38.58], [5.09, 5.28, 38.58], [1.13, 5.28, 36.63], [2.5, 3.44, 36.62], [3.75, 3.45, 34.73], [5.12, 5.28, 34.63], [1.13, 5.28, 32.65], [2.5, 3.46, 32.76], [4.1, 3.42, 31.2], [5.18, 5.29, 30.6], [1.51, 1.62, 47.91], [2.61, 3.45, 48.51], [3.71, 7.12, 46.49], [5.08, 1.62, 46.34], [1.15, 1.62, 44.4], [2.52, 7.12, 44.46], [3.73, 3.44, 42.49], [5.09, 1.61, 42.49], [1.13, 1.61, 40.53], [2.5, 3.44, 40.53], [3.73, 7.11, 38.58], [5.09, 1.61, 38.58], [1.13, 1.61, 36.63], [2.5, 7.11, 36.62], [3.74, 7.11, 34.73], [5.11, 1.61, 34.62], [1.14, 1.63, 32.64], [2.51, 7.12, 32.75], [4.18, 7.18, 31.26], [0.08, 1.64, 30.56]], "relaxed_positions_A": [[2.59, 2.06, 7.49], [0.0, 6.96, 8.86], [5.18, 3.42, 9.13], [2.59, 0.08, 8.89], [2.59, 5.34, 10.55], [2.59, 1.65, 10.94], [0.0, 3.67, 12.56], [0.0, 0.0, 12.56], [2.59, 3.67, 12.56], [2.59, 1.83, 14.4], [2.59, 5.5, 14.4], [0.0, 0.0, 16.23], [0.0, 3.67, 16.23], [2.59, 0.0, 16.23], [2.59, 5.5, 18.06], [2.59, 1.83, 18.06], [0.0, 3.67, 19.9], [0.0, 0.0, 19.9], [2.59, 3.67, 19.9], [2.59, 1.83, 21.73], [2.59, 5.5, 21.73], [0.07, 0.02, 23.54], [5.27, 3.62, 23.65], [2.66, -0.01, 23.62], [2.72, 5.41, 25.38], [2.7, 1.69, 25.64], [0.31, 3.47, 27.52], [5.18, 7.18, 26.76], [2.84, 3.73, 27.96], [2.3, 6.29, 28.72], [1.39, 5.27, 47.26], [2.49, 7.1, 47.86], [3.58, 3.43, 45.84], [4.96, 5.27, 45.69], [1.03, 5.26, 43.75], [2.4, 3.43, 43.81], [3.61, 7.09, 41.84], [4.97, 5.26, 41.84], [1.01, 5.26, 39.88], [2.37, 7.09, 39.88], [3.61, 3.42, 37.93], [4.97, 5.26, 37.93], [1.01, 5.26, 35.98], [2.37, 3.42, 35.98], [3.59, 3.42, 33.99], [4.97, 5.25, 34.03], [1.01, 5.15, 32.07], [2.47, 3.42, 31.95], [3.39, 3.38, 29.71], [4.98, 5.21, 30.12], [1.39, 1.6, 47.26], [2.49, 3.43, 47.86], [3.58, 7.1, 45.84], [4.96, 1.6, 45.69], [1.03, 1.6, 43.75], [2.4, 7.1, 43.81], [3.61, 3.42, 41.84], [4.97, 1.59, 41.84], [1.01, 1.59, 39.88], [2.37, 3.42, 39.88], [3.61, 7.09, 37.93], [4.97, 1.59, 37.93], [1.01, 1.59, 35.98], [2.37, 7.09, 35.98], [3.61, 7.1, 34.06], [4.98, 1.6, 34.0], [0.99, 1.71, 31.99], [2.31, 7.11, 32.14], [4.17, 7.15, 30.86], [-0.15, 1.64, 29.97]], "largest_force_eV_per_A": 0.029}, "notes_on_the_results": {"warnings": ["K₃AuO's bare levels, and so the dipole, are those of its partly filled plane, and may be far from a real surface's. So may the line-up, where the crystals hardly bond."]}, "run_times": ["structure search with the learned potential PET-MAD and D3 (70 atoms): 109 s on 16 vCPUs (AMD EPYC).", "r²SCAN+rVV10 potentials and edges of a bulk crystal in our DFT code, 2 runs (2 to 5 atoms): 4 to 5 s each on 16 vCPUs (AMD EPYC).", "HSE06 band edges of a bulk crystal in our DFT code, 2 runs (2 to 5 atoms): 5 to 9 s each on 16 vCPUs (AMD EPYC, Intel Xeon).", "r²SCAN+rVV10 relaxation of a slab in our DFT code, 3 runs (30 to 70 atoms): 51 to 506 s each on 16 vCPUs (AMD EPYC).", "r²SCAN+rVV10 single point of a slab in our DFT code, 3 runs (30 to 70 atoms): 14 to 77 s each on 16 vCPUs (AMD EPYC)."]}